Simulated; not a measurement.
{"property": "binding of a point defect to a dislocation", "host": "Nb", "host_structure": "bcc", "dislocation": "1/2⟨111⟩ screw dislocation", "burgers_vector": "1/2⟨111⟩, 2.83 Å long", "line": "⟨111⟩", "defect": "W in place of Nb", "series": ["Substitutes for Nb, and its vacancy, at the 1/2⟨111⟩ screw dislocation in Nb, by defect", "W in place of Nb at the dislocations of Nb, by dislocation", "Substitutional W at the 1/2⟨111⟩ screw dislocation in bcc elements, by host"], "definition": "The defect's energy in the perfect crystal less that at its best place found at the core, each over the same cell without it, so that a positive value means attraction. The defect is defined by the atoms added and removed, and may take any shape.", "cell": "A periodic cell of 405 atoms, 8.5 Å long along the line, has two straight dislocations of opposite sign. Each lies 20 Å from the nearest other, and the cell was strained to cancel its mean normal stresses across the line, which leaves shear stresses of up to 0.1 GPa. One dislocation takes the defect.", "method": "Plane-wave PAW DFT in our DFT code, at 0 K, with no vibrations or spin–orbit coupling. Every run has a cutoff of 330 eV (the middle of its fade, and below the program's default for many elements) and Gaussian smearing of 0.25 eV. PBEsol relaxed the structures, at its own lattice. The values in r²SCAN and RPBE are single points on those, scaled to each one's own volume. Each supercell's energy follows our DFT code's search for lower electronic states, magnetic ones included. The reference is a perfect supercell of 216 atoms with the same length along the line. Forces are under 0.02 eV/Å, with the atoms over 11 Å across the line from the defect held, on a 1×1×2 k-mesh that is shifted by a quarter step. Half-shifted meshes of 2×2×7 and 3×3×7 in the two cells, run from the same moments with no new search, change PBEsol's binding by +0.01 eV, which is added to each method's value. They also decide between places within 0.08 eV.", "search": "At the core the learned potential PET-MAD made 31 relaxations, from unlike sites and from random leaps. DFT relaxed 5 structures: the lowest of those and some sites picked for their strain or bonding. The perfect crystal was searched likewise, with 1 in DFT.", "known_errors": "This kind of calculation narrowly missed its check against measurements. r²SCAN gave 9 of 13 bindings within a factor of 1.5 (median error 18%), while H in Al, N in Fe, O in Ta and Ag in Al were 36 to 70% too weak. Differences between like cases had 13 of 16 signs right, but a median error of 53%, where 50% was allowed. That covers only the hosts Al, Fe, Ni, Cu, Ag, Ta and W. In a test with embedded-atom potentials, this cell bound a vacancy 1% more strongly in W and 7% more strongly in Fe than a cell over twice as wide. In 5 DFT repeats, a line at least half as long again changed the binding by 0.015 eV (3%) on average. In 11 random cases, a search twice as wide and from another seed changed none by over 0.03 eV (3%). On nine bindings in Al, Cu, Mo and W, eight of them in smaller cells, r²SCAN in VASP differed by 0.012 eV (2%) on average, and by at most 0.035 eV (9%). On 27 in Al, Nb and Ta it differed by 0.029 eV (4%) on average, and most for Fe, whose moments differed too: by 0.12 eV (14%) in Ta, and by 0.23 eV in Nb, where our DFT code found no binding. In 58 tests of r²SCAN, PBEsol and RPBE on small cells, these settings gave forces within 0.5% of those at 600 eV with the default cores.", "doubts": ["Some of these results are doubtful; see the notes after them."], "binding_energy_eV": {"PBEsol": -0.02, "r²SCAN": -0.02, "RPBE": -0.01}, "agreement": "At least one is within 0.03 eV of zero, so the sign is unsure. They span 0.01 eV, or 60% of their mean size.", "by_place": {"about": "PBEsol's binding at each unlike place that it relaxed, on the relaxations' mesh, plus the finer meshes' change of the best place's binding. So the other rows can be 0.1 eV off.", "columns": ["x from the core's middle (Å)", "y", "the clean site's volume (% over the crystal's)", "nearest atoms", "binding (eV)"], "rows": [[1.5, 8.8, -0.6, "14 Nb at 2.71–3.32 Å", -0.02], [9.7, -9.7, 0.1, "14 Nb at 2.78–3.28 Å", -0.01, "between the dislocations"], [-5.3, -2.9, 0.3, "14 Nb at 2.73–3.34 Å", -0.05], [-2.6, 1.8, 0.8, "12 Nb at 2.71–3.29 Å", -0.14], [-1.2, -0.6, 2.8, "12 Nb at 2.71–3.31 Å", -0.25]]}, "structures_in_PBEsol": {"about": "Of the main states. Atoms are given in Å from the guest, with z along the line, and at the core y normal to {110}. The crystal's nearest neighbours are 2.83 Å apart. A Löwdin charge depends on its basis, and suits only a comparison of the two places.", "clean_core": {"atoms_unlike_the_crystal's_by_common_neighbour_analysis_in_2.83_ang_of_line": {"other": 3}}, "at_the_core": {"ang_from_the_core's_middle": 8.9, "clean_site's_Voronoi_volume_percent_over_the_crystal's": -0.6, "nearest_atoms": "14 Nb at 2.71–3.32 Å", "ang_off_its_site": 0.0, "host_atoms_that_moved_over_0.3_bonds": 0, "Lowdin_charge_e": 0.12, "moment_added_to_the_cell_muB": 0.0, "atoms": ["W 0.00 0.00 0.00", "Nb -2.60 0.00 -0.78", "Nb 2.59 -0.01 0.80", "Nb 0.01 0.00 2.80", "Nb -0.01 0.00 -2.80", "Nb 1.29 2.32 -1.01", "Nb -1.29 2.32 1.01", "Nb -1.29 -2.31 1.02", "Nb 1.29 -2.33 -1.03", "Nb -1.31 -2.33 -1.80", "Nb 1.31 -2.35 1.79", "Nb 1.31 2.34 1.81", "Nb -1.31 2.34 -1.81", "Nb 2.61 -0.01 -2.03", "Nb -2.61 0.00 2.05"]}, "in_the_perfect_crystal": {"nearest_atoms": "14 Nb at 2.80–3.27 Å", "ang_off_its_site": 0.0, "host_atoms_that_moved_over_0.3_bonds": 0, "Lowdin_charge_e": 0.12, "moment_added_to_the_cell_muB": 0.0, "atoms": ["W 0.00 0.00 0.00", "Nb 1.32 2.28 -0.93", "Nb -1.32 -2.28 0.94", "Nb -1.32 2.29 0.94", "Nb -2.64 0.00 -0.93", "Nb 2.64 0.00 0.94", "Nb 1.32 -2.29 -0.94", "Nb 0.00 0.00 -2.80", "Nb 0.00 0.00 2.80", "Nb -1.33 -2.31 -1.89", "Nb 1.33 -2.31 1.89", "Nb 1.33 2.31 1.89", "Nb -1.33 2.31 -1.89", "Nb -2.66 0.00 1.89", "Nb 2.67 0.00 -1.89"]}}, "notes_on_the_results": {"doubts": ["The defect is hardly bound or is repelled, so the value is only that of the best place tried, 9 Å from the core's middle, and would tend to zero farther out."]}, "run_times": ["PBEsol relaxation of the host alone in the dipole's cell, with a search for lower electronic states, in our DFT code (405 atoms): 86 s on one H200.", "a search of a defect's sites and shapes, with the learned potential PET-MAD, 2 runs (216 to 405 atoms): 64 to 90 s each on 16 vCPUs (AMD EPYC, Intel Xeon).", "PBEsol relaxation of the defect in the dipole's cell, with a search for lower electronic states, in our DFT code, 5 runs (405 atoms): 76 to 82 s each on one H100.", "PBEsol single point of the host alone in the dipole's cell, on a finer mesh, in our DFT code (405 atoms): 27 s on one H200.", "PBEsol single point of the defect in the dipole's cell, on a finer mesh, in our DFT code, 2 runs (405 atoms): 29 s each on one H100.", "r²SCAN single point of the defect in the dipole's cell, with a search for lower electronic states, in our DFT code (405 atoms): 124 s on one H100.", "r²SCAN single point of the host alone in the dipole's cell, with a search for lower electronic states, in our DFT code (405 atoms): 124 s on one H100.", "RPBE single point of the defect in the dipole's cell, with a search for lower electronic states, in our DFT code (405 atoms): 71 s on one H100.", "RPBE single point of the host alone in the dipole's cell, with a search for lower electronic states, in our DFT code (405 atoms): 76 s on one H200.", "PBEsol relaxation of the host alone in the perfect supercell, with a search for lower electronic states, in our DFT code (216 atoms): 707 s on 16 vCPUs (AMD EPYC).", "PBEsol relaxation of the defect in the perfect supercell, with a search for lower electronic states, in our DFT code (216 atoms): 28 s on one H100.", "PBEsol single point of the host alone in the perfect supercell, on a finer mesh, in our DFT code (216 atoms): 22 s on one H200.", "PBEsol single point of the defect in the perfect supercell, on a finer mesh, in our DFT code (216 atoms): 20 s on one H100.", "r²SCAN single point of the defect in the perfect supercell, with a search for lower electronic states, in our DFT code (216 atoms): 41 s on one H100.", "r²SCAN single point of the host alone in the perfect supercell, with a search for lower electronic states, in our DFT code (216 atoms): 1,597 s on 16 vCPUs (AMD EPYC).", "RPBE single point of the defect in the perfect supercell, with a search for lower electronic states, in our DFT code (216 atoms): 25 s on one H100.", "RPBE single point of the host alone in the perfect supercell, with a search for lower electronic states, in our DFT code (216 atoms): 891 s on 16 vCPUs (AMD EPYC)."]}